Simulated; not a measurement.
{"formula": "CaB2S4", "space_group": "Cccm", "property": "dielectric response", "method": {"name": "r²SCAN perturbation theory, at 0 K", "program": "dft", "known_error": "In our tests against measurements, in r²SCAN, electronic permittivities of main-group and closed-shell compounds were typically 4% too high (65 crystals), and static ones under 20 were 4% off (85, mostly measured at room temperature)."}, "notes": ["The indices and the reflectance, at normal incidence, hold well below the gap and above the vibrations, and the polarisability is by Clausius and Mossotti's relation. A single permittivity is a mean over directions, and the single index and the reflectance follow from the mean electronic permittivity. The principal indices are listed lowest first, and the birefringence is their spread.", "Tensors have x along a and y in the plane of a and b, and a Born tensor is that of the atom at its site's listed position, with a row for each direction of the field. An element's sites are numbered in the structure's order.", "The listed frequencies are harmonic, at Γ and transverse, with each degenerate set given once. Stability away from Γ wasn't calculated.", "The remaining notes are on the crystal's structure and ground state.", "The gap in r²SCAN is typically 20 to 30% too narrow, by our tests."], "caution": "Some of these results are doubtful; see the notes after them.", "values": {"static_permittivity": 8.72, "electronic_permittivity": 4.98, "ionic_permittivity": 3.75, "refractive_index": 2.23, "principal_refractive_indices": [2.156, 2.157, 2.374], "birefringence": 0.218, "reflectance_below_the_gap": 0.145, "electronic_polarisability_Å3_per_formula_unit": 17.2, "static_permittivity_tensor": [[10.0, 0, 0], [0, 8.19, 0], [0, 0, 7.93]], "electronic_permittivity_tensor": [[5.64, 0, 0], [0, 4.65, 0], [0, 0, 4.65]], "born_charges_e": [{"site": "Ca", "mean": 2.52, "tensor": [[1.88, 0, 0], [0, 2.84, 0], [0, 0, 2.85]]}, {"site": "B", "mean": 1.73, "tensor": [[2.96, -0.2, 0], [-0.04, 1.12, 0], [0, 0, 1.12]]}, {"site": "S1", "mean": -1.5, "tensor": [[-1.96, -0.27, 0], [-0.22, -1.05, 0], [0, 0, -1.49]]}, {"site": "S2", "mean": -1.5, "tensor": [[-1.94, 0.23, 0], [0.2, -1.5, 0], [0, 0, -1.05]]}], "infrared_active_frequencies_cm-1": [88, 96, 131, 169, 176, 272, 280, 283, 379, 389, 608, 609, 677, 681, 684], "permittivity_that_each_adds": [0.02, 0.0, 0.71, 1.01, 0.92, 0.02, 0.05, 0.06, 0.0, 0.01, 0.66, 0.01, 0.11, 0.1, 0.06], "other_optical_frequencies_cm-1": [94, 113, 143, 172, 176, 210, 232, 255, 260, 267, 288, 291, 293, 381, 387, 429, 431, 574, 575, 576, 577, 703, 789, 800], "highest_polar_longitudinal_frequency_cm-1": 733}, "structure": {"cell": {"a": 5.179, "b": 9.852, "c": 9.879}, "sites": [["Ca", "4a", 0, 0, 0.25], ["B", "8l", 0.0004, 0.2549, 0], ["S", "8k", 0.25, 0.25, 0.1454], ["S", "8l", 0.2427, 0.8955, 0]], "relaxed_in": "r²SCAN", "starting_structure": "a guess, made by putting other elements into another crystal's structure, and relaxing or resizing it with learned potentials"}, "ground_state": {"method": "r²SCAN", "program": "dft", "energy_above_hull_meV_per_atom": 0, "magnetic_order": "none"}, "notes_on_the_results": {"notes": ["The k-mesh may be coarse for the vibrations. It wasn't refined further, since a small error in their forces would change the static permittivity by under 4%.", "Of the 3.75 that the ions add to the mean permittivity, 1.01 comes from the vibration at 169 cm⁻¹ (kinetic energy 71% Ca and 25% S), 0.92 from that at 176 cm⁻¹ (70% Ca and 26% S) and 0.71 from that at 131 cm⁻¹ (77% Ca and 19% S). The polar vibrations' mean frequency, weighted by what each adds and taken over inverse squares, is 184 cm⁻¹.", "The lowest optical vibration's kinetic energy is 85% S and 14% B, and the highest one's 95% B.", "The structure's symmetry forbids piezoelectricity."]}, "run_times": {"this_property": ["r²SCAN DFPT Γ-point phonons, permittivity and Born charges with their ground state (14 atoms, 81 k-points, further k-points of its own for the field's response): 24 s on 16 vCPUs (AMD EPYC)."]}}